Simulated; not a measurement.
{"formula": "WIrP", "space_group": "Pnma", "property": "orbital make-up of the electronic states", "method": {"name": "r²SCAN, with Löwdin's projections of the states", "program": "our DFT code", "known_error": "In our tests on 61 crystals, our DFT code and VASP agreed within 0.05 eV on a centre and 1 point on a share nine times in ten, but another choice of orbitals often changes a share by 10 to 60% of itself, and typically moves a centre by 0.1 eV, or by 0.3 for an early metal's d and 0.7 for a metal's p."}, "notes": ["Our DFT code projects the states on free atoms' orbitals, made orthogonal by Löwdin's method, and our own script averages over energy, so counts and shares are approximate.", "A shell's centre is the mean energy of the middle 80% of its filled states, over all its element's atoms, and its marks are the means around their 10% and 90% points. Its count includes its share of the bonds, so a formally empty shell has one too.", "Energies are from the Fermi level, and states are counted down to −12 eV, or −17 for W 5d and P 3p. A shell may have gaps between its marks, so its centre is a mean and needn't be a level. Weight in a distant band can pull a mark far out, and the centre too.", "Densities of states are of both spins, and are converged to about 5%, except beside narrow peaks and in dips. Those at the Fermi level are averaged over about 0.1 eV, so beside a steep edge they take in its tail.", "The rest of the states lies in shells that aren't named, such as most elements' outer s, or in no orbital, as between the atoms. Most metals' empty p shells aren't projected on, so their neighbours' counts and shares take in part of that weight.", "These states are calculated without spin–orbit coupling, which would split Ir 5d and W 5d."], "structure": {"cell": {"a": 5.977, "b": 3.993, "c": 6.996}, "sites": [["W", "4c", 0.0368, 0.25, 0.1573], ["Ir", "4c", 0.1319, 0.25, 0.5784], ["P", "4c", 0.248, 0.25, 0.8836]], "relaxed_in": "r²SCAN", "starting_structure": "a guess, made by putting other elements into a known structure and scaling its cell"}, "values": {"filled_shells": {"W 5d": {"electrons_per_atom": 5.2, "centre_eV": -3.3, "lower_mark_eV": -7.9, "upper_mark_eV": -0.9}, "Ir 5d": {"electrons_per_atom": 7.8, "centre_eV": -4.56, "lower_mark_eV": -7.6, "upper_mark_eV": -1.9}, "P 3p": {"electrons_per_atom": 3.4, "centre_eV": -6.65, "lower_mark_eV": -9.0, "upper_mark_eV": -2.7}}, "states_at_the_fermi_level_per_eV_per_atom": 0.14, "mean_states_per_eV_per_atom_in_ranges_from_the_fermi_level": {"−1.5 to 0 eV": 0.47, "−0.3 to 0 eV": 0.12, "0 to 0.3 eV": 0.22, "0 to 1.5 eV": 0.55}, "shares_at_the_fermi_level_percent": {"W 5d": 50, "Ir 5d": 32, "P 3p": 7, "the rest": 12}, "states_at_the_fermi_level_per_eV_per_atom_of_its_element": {"W 5d": 0.21, "Ir 5d": 0.14, "P 3p": 0.029}}, "ground_state": {"method": "r²SCAN", "program": "our DFT code", "energy_above_hull_meV_per_atom": 189, "magnetic_order": "none"}, "notes_on_the_results": {"notes": ["Within 1.5 eV of the Fermi level the density of states, per eV and atom and averaged over about 0.1 eV, is highest (0.89) at −1.20 eV. It stays above half of that from −1.38 to −0.63 eV. Within 1.5 eV of the Fermi level it is lowest (0.11) at −0.10 eV."]}, "run_times": {"this_property": ["Our DFT code, r²SCAN single point with density of states (12 atoms, 270 k-points, 1,870-point k-mesh for the density of states): 25 s on 16 vCPUs (AMD EPYC)."]}}